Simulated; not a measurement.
{"reaction": "Si(OCH3)4 + CH3 → Si(OCH2)(OCH3)3 + CH4", "what": "Abstraction in the gas: CH3 takes H from C.", "about": "One reaction of two uncharged molecules in the gas. The first is a precursor for atomic layer or chemical vapour deposition, a fragment of one or the product of its earlier exchanges, and the other a co-reactant, etchant, by-product or radical that it may meet. Such reactions run where doses overlap, and are only analogues of those on a surface. The reaction was listed by rule, so the same pair may react faster in another way, and its molecules may never have been made. Each is taken as a monomer, though some, such as BH3 and many of Al's, dimerise. Formulas show which atoms are joined, and no multiple bonds.", "method": {"program": "PySCF 2.15.1, in Gaussian basis sets with density fitting. Elements beyond Kr have scalar-relativistic core potentials, and lighter ones no relativity.", "search": "The learned potential OrbMol-v2 searched each molecule's shapes, conformers and spins. It sought the path from random guesses with the bonds half made, and by drawing the free molecules together, and followed each saddle down on both sides. Isomers of one complex are taken to interconvert freely.", "structures": "The lowest few forms of each molecule and the lowest path's saddles were relaxed in ωB97X-D3(BJ), in def2-TZVP with def2-SVP on C and H. So were that path's intermediates, and the reactants' complex and the deepest one where the potential binds them by over 34 kJ/mol, in one whole spin. That functional also gave the harmonic vibrations (by finite differences), the dipoles, the Mayer bond orders and the Hirshfeld charges, whose free atoms are spherical, spin-restricted Hartree–Fock ones.", "energies": "Single points on those structures in def2-TZVPD, with no counterpoise correction. ωB97M-V is the main method, and each molecule has the spin that is lowest in it. Open shells are unrestricted, and so is a singlet saddle, pair's complex or molecule with a partly filled d shell, where ωB97X-D3(BJ) finds that lower. Those states were tested for stability only in that functional, from which the others start. The d⁰ molecules of Cr, Ru and Os were tested too, unless a doubt says otherwise, but are taken as open shells only where all four functionals prefer that by 8 kJ/mol or more, since exact exchange favours it. Other singlet molecules are restricted and untested. r²SCAN has no exact exchange, and usually puts barriers too low. Spin–orbit coupling is left out, but for the levels of free O, OH and halogen atoms, which are from separate first-order PBE0 runs in our DFT code.", "thermal_terms": "Ideal gases at 1 bar, of rigid rotors with unscaled harmonic vibrations, each in one conformer. The entropy of modes under about 100 cm⁻¹ is damped by Grimme's formula. All the methods share these terms.", "rates": "Transition-state theory from the free reactants over each saddle, with Eckart's tunnelling. That is in series with their meeting, as hard spheres 5 Å across, and with the products' parting, by detailed balance with such a meeting (or for a single product, with its falling apart at kT/h). They're forward rates, in the limit of high pressure, with any complex in a steady state. An error of 10 kJ/mol changes one eightfold at 300 °C. The shared entropies' error can be tenfold too, and isn't in the spread."}, "known_errors": ["Against measurements on small molecules, ωB97M-V missed three of our five marks. Its reaction enthalpies are off by 7 kJ/mol on average (8%) in 27 cases with no transition metal, which passed, and by 20 (24%) in 14 with one, which missed. Its 16 rates of abstraction are off threefold on average, which passed. Its 12 other rates are off twentyfold, and their changes between like cases by 106%, which missed. The worst are its only two of transition metals: Ti(NMe2)4 with NH3 is ten million times too slow, for no known reason, and Fe(CO)4 with H2, which changes spin, 20,000 times too fast. Its 20 activation energies are off by 7 kJ/mol (42%), which missed. In that order CCSD(T), which lacks that Ti case, is off by 6%, 16%, elevenfold, eightfold and 21%. Four more cases have no calculated rate. Nearly all the rates are of silanes and germanes, and none is of Mo, W, Ru, Rh or Ir, nor of an exchange between centres, a silylation, an addition to an oxo or a transfer of O.", "In 47 random cases with a rate, most of them small, a separate search from other random starts gave one over ten times higher in 1 (2%), by 300,000 times, and over ten times lower in 2.", "DFT refines only the potential's lowest saddle for a stage, unless that fails. "], "molecules": {"Si(OCH3)4": {"spin": "singlet", "reacting_bonds": ["C–H 1.10 Å, order 0.97"], "charges_e": ["C -0.02"], "dipole_D": 0.01, "symmetry_number": 2}, "CH3": {"spin": "doublet", "dipole_D": 0.0, "symmetry_number": 6}, "Si(OCH2)(OCH3)3": {"spin": "doublet", "dipole_D": 0.92, "symmetry_number": 1}, "CH4": {"spin": "singlet", "reacting_bonds": ["C–H 1.10 Å, order 1.00"], "dipole_D": 0.0, "symmetry_number": 12}}, "reaction_enthalpy_at_298_K_kJ_mol": {"ωB97M-V": -34.6, "PW6B95-D3(BJ)": -38.9, "PBE0-D3(BJ)": -36.0, "r²SCAN-D4": -34.2, "range": "4.7 kJ/mol, 13% of their mean size", "signs": "agree"}, "of_which_zero_point_kJ_mol": 2.1, "reaction_entropy_at_298_K_J_mol_K": 6.6, "ωB97M-V_reaction_free_energy_at_1_bar_kJ_mol": {"100 °C": -37.3, "200 °C": -38.2, "300 °C": -39.2, "400 °C": -40.1}, "paths": [{"whole_spin": "doublet", "tries": 200, "path": "The lowest found. A lower one may exist.", "stages": [{"saddle_between": "the reactants' complex and the products' complex, by descents on the potential, whose saddle is like this one", "imaginary_mode_cm-1": "1798i", "enthalpy_over_the_free_reactants_at_298_K_kJ_mol": {"ωB97M-V": 43.5, "PW6B95-D3(BJ)": 32.6, "PBE0-D3(BJ)": 27.8, "r²SCAN-D4": 27.7, "range": "15.8 kJ/mol, 48% of their mean size", "signs": "agree"}, "of_which_zero_point_kJ_mol": -2.5, "entropy_at_298_K_J_mol_K": -131.2, "parting": ["C–H 1.31 Å, order 0.57"], "forming": ["C–H 1.40 Å, order 0.50"], "charge_on_the_first_reactants_atoms_e": 0.03, "spin_on_them": 0.48, "structure_Å": "C 0.00 0.00 0.00; H -0.05 0.40 1.03; H 1.05 -0.16 -0.27; H -0.44 0.74 -0.69; O -0.67 -1.25 -0.09; Si -2.26 -1.40 0.21; O -3.22 -0.59 -0.83; C -3.45 -0.99 -2.15; H -2.35 -0.82 -2.84; H -4.19 -0.33 -2.62; H -3.70 -2.05 -2.25; O -2.54 -0.78 1.69; C -3.84 -0.63 2.22; H -4.45 0.05 1.61; H -3.76 -0.22 3.24; H -4.36 -1.61 2.29; O -2.64 -2.98 0.08; C -1.89 -4.00 0.72; H -2.36 -4.97 0.49; H -0.85 -4.01 0.37; H -1.89 -3.86 1.82; C -1.13 -0.63 -3.49; H -0.42 -1.23 -2.90; H -1.29 -1.00 -4.51; H -0.95 0.45 -3.43"}]}], "rates": {"°C": [100, 200, 300, 400], "log10_rate_constant_cm3_per_molecule_and_s": {"ωB97M-V": [-18.3, -17.3, -16.6, -16.0], "PW6B95-D3(BJ)": [-16.9, -16.2, -15.6, -15.2], "PBE0-D3(BJ)": [-16.3, -15.7, -15.2, -14.8], "r²SCAN-D4": [-16.3, -15.7, -15.2, -14.8], "range": [2.0, 1.6, 1.4, 1.2]}, "ωB97M-V_log10_chance_per_collision": [-9.1, -8.2, -7.5, -6.9], "ωB97M-V_limited_at_300_°C_by": "a saddle", "ωB97M-V_tunnelling_factor_at_the_highest_saddle": [12.0, 4.1, 2.6, 2.0]}, "run_times": ["search over shapes, conformers and spins, with the learned potential OrbMol-v2, 4 runs (4 to 21 atoms): 9 to 131 s each on 4 vCPUs (AMD EPYC, Intel Xeon).", "ωB97X-D3(BJ) relaxations and vibrations, and single points in four functionals, in PySCF, 2 runs (20 to 21 atoms): 1,217 to 2,767 s each on 8 vCPUs (AMD EPYC).", "ωB97X-D3(BJ) relaxations and vibrations, and single points in four functionals, in PySCF, 2 runs (4 to 5 atoms): 15 to 17 s each on 4 vCPUs (AMD EPYC).", "search for a reaction's path, with the learned potential OrbMol-v2, 2 runs (25 atoms): 626 to 740 s each on 16 vCPUs (AMD EPYC).", "ωB97X-D3(BJ) saddle search and vibrations, and single points in four functionals, in PySCF (25 atoms): 2,010 s on 16 vCPUs (Intel Xeon)."]}